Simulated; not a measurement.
{"formula": "MnCo4Ga3", "space_group": "R-3m", "property": "altermagnetism and spin splitting", "method": {"name": "r²SCAN", "program": "dft", "known_error": "Its classing of a given order agreed with a second analysis for all 137 antiferromagnets in our tests, so it is as sure as the calculated order and structure."}, "notes": ["The remaining notes are on the crystal's structure and ground state.", "r²SCAN can give a metal moments that are too large, or that the real one lacks, and can choose the wrong order."], "values": {"is_altermagnet": false, "largest_spin_moment_within_a_sphere_μB": 3.35}, "structure": {"cell": {"a": 4.051, "c": 19.818}, "sites": [["Mn", "3a", 0, 0, 0], ["Co", "6c", 0, 0, 0.1273], ["Co", "6c", 0, 0, 0.3771], ["Ga", "3b", 0, 0, 0.5], ["Ga", "6c", 0, 0, 0.2548]], "relaxed_in": "r²SCAN", "starting_structure": "a guess, made by putting other elements into another crystal's structure, and relaxing or resizing it with learned potentials"}, "ground_state": {"method": "r²SCAN", "program": "dft", "energy_above_hull_meV_per_atom": 0, "magnetic_order": "antiferromagnetic"}, "notes_on_the_results": {"notes": ["In the calculated order, spins are parallel out to 2.52 Å, and opposed in all of the Co1–Co1 pairs at 2.81 Å and in none of the Co1–Co2 pairs at 2.87 Å. An element's sites are numbered as they come in the structure. The real crystal's pattern can be another.", "It isn't an altermagnet, since a translation takes one spin's atoms to the other's, which makes the two spins' bands the same at every k-point. None of the orders that were searched is one."]}}